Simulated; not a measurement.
{"property": "nucleation of a metal on a surface: a small cluster, flat against heaped", "metal": "Ir", "atoms": 5, "substrate": "monolayer WSe₂", "series": ["Ir clusters on monolayer WSe₂, by the number of atoms", "Clusters of 5 atoms on monolayer WSe₂, by the metal", "Clusters of 5 Ir atoms, by the substrate"], "slab": "It's one free-standing layer. Its cell has 48 atoms.", "method": "Plane-wave PAW DFT, with a dipole correction, a 2×2 k-mesh and 0.03 eV of Gaussian smearing, from which the energies are extrapolated to none. r²SCAN+rVV10 (cutoff 570 eV) chose the structures. PBEsol (420 eV) and rev-vdW-DF2 (420 eV) relaxed those again wherever they give a value, with no wider search. Each of these has its own lattice constant. In the DFT code each final energy had a search for lower electronic states with collinear spins, which doesn't try every magnetic order. There is no spin–orbit, zero-point or thermal term, and no vibrations were calculated. The free atom is in each method's lowest state, which needn't be the real atom's.", "search": "The learned potentials PET-MAD-S v1.6.0 and PET-OMat-S v1.0.0 (with D3) and a third one relaxed 470 random, grown and altered starts, and any that split or came within 4.3 Å of its periodic image was dropped. r²SCAN+rVV10 at 450 eV on a 1×1 k-mesh shifted off Γ began to relax 21 of their low structures, and went on with 5, of which 3 had the full settings. A potential also chose some of the relaxations' steps, but every structure here ends on DFT's own forces (at most 0.06 eV/Å, or 0.08 in the other relaxed methods).", "definitions": "A cluster is heaped if an atom sits on top of others, or stands over 1.2 Å above one and clearly further from the slab, so an upright one counts. Any other is called flat, and can be tilted, puckered or even three-dimensional. Either may be a saddle. One under which a bond of the slab has parted counts apart, as reacted. Reactions, alloying and defects weren't searched for. But for their difference, the energies are of the lower of flat and heaped, and a positive binding is a gain.", "known_errors": "This method missed our own marks against measurements. In r²SCAN+rVV10, dimers' binding on metals had a median error of 47% (0.09 eV; always guessing the measured median gives 34%), too strong in 6 of 14, with the right sign in 10 of 11 changes over 0.1 eV. Lone atoms' binding, nearly all on metals, had a median error of 26% (0.53 eV; always guessing the measured median gives 15%), too strong in 21 of 26, with the right sign in 48 of 62 changes over 0.1 eV. Whether the flat cluster of six is the lower gave the observed wetting in 50 of 59 pairs, and wrongly said 'wets' in 9 and 'does not wet' in 0, while guessing that metals alone are wetted gets 50. No nitride, silica or passivated face was among these. A search of twice the effort from another seed, on 25 random pairs of this sort, ended over 0.1 eV lower for 8 of 129 structures and as much higher for 1 (by at most 1.2 eV, or 11% of that one's binding against free atoms). It found 6 forms that the first hadn't, and missed 3. With a denser mesh (and a metal one layer thicker) or a wider sheet, the binding per atom of 12 clusters of four against free atoms moved by at most 0.09 eV (2%). Heaped less flat moved by at most 0.11 eV (10% of its mean size), but for one case whose new search missed the lowest heap, by 2.0 eV.", "doubts": ["Some of these results are doubtful; see the notes after them."], "energies_eV": {"heaped less flat, for the whole cluster (positive if flat is lower)": {"r²SCAN+rVV10": -1.75, "PBEsol": -1.8, "rev-vdW-DF2": -1.8}, "binding per atom, against lone adatoms": {"r²SCAN+rVV10": 1.9, "PBEsol": 1.75, "rev-vdW-DF2": 1.86}, "binding of the last atom, against a lone adatom": {"r²SCAN+rVV10": 3.33, "PBEsol": 3.23, "rev-vdW-DF2": 3.21}, "energy per atom over the bulk metal": {"r²SCAN+rVV10": 3.14, "PBEsol": 3.17, "rev-vdW-DF2": 3.01}, "binding per atom, against free atoms": {"r²SCAN+rVV10": 4.44, "PBEsol": 5.21, "rev-vdW-DF2": 4.7}, "binding against two clusters, of 3 and 2 atoms": {"r²SCAN+rVV10": 4.48, "PBEsol": 4.57, "rev-vdW-DF2": 4.48}}, "agreement_on_the_sign": {"heaped less flat, for the whole cluster (positive if flat is lower)": "all 3 methods agree", "binding per atom, against lone adatoms": "all 3 methods agree"}, "structures_in_r²SCAN+rVV10": {"surface_cell_ang": [[13.2, 0.0], [6.6, 11.43]], "flat": {"shape": "planar", "raised_atoms": 0, "distances_between_neighbours_ang": [2.44, 2.46, 2.46, 2.48, 2.48, 2.53, 2.63], "each_atom's_nearest_in_the_slab_ang": ["Se 2.38", "Se 2.32", "Se 2.33", "Se 2.35", "Se 2.40"], "heights_over_the_clean_slab's_highest_atom_but_H_ang": [2.25, 2.25, 2.23, 2.2, 2.24], "largest_move_of_a_slab_atom_but_H_ang": 0.12, "bader_charge_e": -0.17, "atoms'_Hirshfeld_moments_muB": [0.8, 0.4, 1.1, 1.1, 1.0], "moment_of_the_cell_muB": 5.0, "highest_filled_and_lowest_empty_level_on_the_mesh_from_the_vacuum_eV": [-4.96, -4.49], "binding_within_the_cluster_lifted_off_and_frozen_eV": 16.73, "binding_of_that_frozen_cluster_to_the_slab_eV": 3.73, "distance_to_its_periodic_image_ang": 8.2, "atoms_from_its_middle_ang": ["Ir -0.74 -0.36 0.02", "Ir -1.93 1.79 0.02", "Ir 0.54 1.76 -0.01", "Ir 1.73 -0.58 -0.03", "Ir 0.39 -2.62 0.00"], "nearest_slab_atoms_ang": ["Se -2.45 2.20 -2.21", "Se 0.91 2.23 -2.26", "Se 2.54 -0.63 -2.24", "Se -0.84 -0.70 -2.33", "Se 0.83 -3.50 -2.18"]}, "heaped": {"shape": "three-dimensional", "raised_atoms": 1, "distances_between_neighbours_ang": [2.41, 2.41, 2.41, 2.41, 2.53, 2.53, 2.54, 2.54, 3.3], "each_atom's_nearest_in_the_slab_ang": ["Se 2.32", "Se 2.47", "Se 2.47", "Se 2.32", "Se 4.61"], "heights_over_the_clean_slab's_highest_atom_but_H_ang": [2.21, 2.31, 2.32, 2.21, 4.14], "largest_move_of_a_slab_atom_but_H_ang": 0.16, "bader_charge_e": -0.05, "atoms'_Hirshfeld_moments_muB": [0.7, 0.7, 0.7, 0.7, -0.1], "moment_of_the_cell_muB": 3.0, "highest_filled_and_lowest_empty_level_on_the_mesh_from_the_vacuum_eV": [-4.77, -4.11], "binding_within_the_cluster_lifted_off_and_frozen_eV": 17.76, "binding_of_that_frozen_cluster_to_the_slab_eV": 4.45, "distance_to_its_periodic_image_ang": 9.9, "atoms_from_its_middle_ang": ["Ir -0.83 -1.43 -0.43", "Ir 1.52 -0.88 -0.33", "Ir -1.52 0.88 -0.32", "Ir 0.82 1.43 -0.43", "Ir 0.01 0.00 1.50"], "nearest_slab_atoms_ang": ["Se 0.87 1.54 -2.75", "Se -0.90 -1.52 -2.75", "Se -2.42 1.40 -2.55", "Se 2.39 -1.38 -2.58"]}}, "lone_adatom": {"binding_against_the_free_atom_eV": {"r²SCAN+rVV10": 2.54, "PBEsol": 3.45, "rev-vdW-DF2": 2.84}, "in_r²SCAN+rVV10": {"each_atom's_nearest_in_the_slab_ang": ["Se 2.34, Se 2.34, Se 2.34"], "heights_over_the_clean_slab's_highest_atom_but_H_ang": [1.13], "largest_move_of_a_slab_atom_but_H_ang": 0.23, "bader_charge_e": -0.11, "atoms'_Hirshfeld_moments_muB": [0.6], "moment_of_the_cell_muB": 1.0, "highest_filled_and_lowest_empty_level_on_the_mesh_from_the_vacuum_eV": [-4.82, -4.46]}}, "free_atom's_unpaired_electrons": {"r²SCAN+rVV10": 3.0, "PBEsol": 3.0, "rev-vdW-DF2": 3.0, "HSE06+D3(BJ)": 3.0}, "bulk_metal_cohesive_energy_eV": {"r²SCAN+rVV10": 7.58, "PBEsol": 8.38, "rev-vdW-DF2": 7.71}, "clean_slab_in_r²SCAN+rVV10": {"band_edges_from_the_vacuum_on_a_3x3_mesh_through_Gamma_eV": [-5.35, -3.64]}, "other_runs": "Those of the lone adatom, the clean slab and the other references are in this pair's record of two atoms, and each smaller cluster's in its own.", "notes_on_the_results": {"doubts": ["With 2 Ir a reacted structure lies lower in r²SCAN+rVV10, so the intact ones that the energies use are only metastable."]}, "run_times": ["relaxations with a learned potential, and not DFT, 5 runs (53 atoms): 2 to 26 s each on one shared H100.", "search for a cluster's structures on the learned potential PET-MAD-S v1.6.0 (53 atoms): 238 s on 8 vCPUs (AMD EPYC).", "search for a cluster's structures on the learned potential PET-OMat-S v1.0.0 (53 atoms): 192 s on 8 vCPUs (AMD EPYC).", "r²SCAN+rVV10 points of a first look at a cluster, in the DFT code, 10 runs (53 atoms): 152 to 468 s each on 8 vCPUs (AMD EPYC, Intel Xeon).", "r²SCAN+rVV10 points of a first look at a cluster (first steps chosen on PET-OMat-S v1.0.0, corrected to them), in the DFT code, 4 runs (53 atoms): 150 to 375 s each on 8 vCPUs (AMD EPYC, Intel Xeon).", "r²SCAN+rVV10 points of a first look at a cluster (first steps chosen on PET-MAD-S v1.6.0, corrected to them), in the DFT code, 7 runs (53 atoms): 210 to 580 s each on 8 vCPUs (AMD EPYC, Intel Xeon).", "r²SCAN+rVV10 points that relax a cluster (first steps chosen on PET-OMat-S v1.0.0, corrected to them), in the DFT code, 2 runs (53 atoms): 63 to 393 s each on 8 vCPUs (AMD EPYC, Intel Xeon).", "r²SCAN+rVV10 points that relax a cluster, in the DFT code, 3 runs (53 atoms): 49 to 194 s each on 8 vCPUs (AMD EPYC).", "r²SCAN+rVV10 points that relax a cluster, with the search for lower states (first steps chosen on PET-OMat-S v1.0.0, corrected to them), in the DFT code (53 atoms): 1,002 s on 16 vCPUs (AMD EPYC).", "r²SCAN+rVV10 points that relax a cluster, with the search for lower states, in the DFT code, 2 runs (53 atoms): 538 to 818 s each on 16 vCPUs (AMD EPYC).", "PBEsol points that relax a cluster, with the search for lower states (first steps chosen on PET-OMat-S v1.0.0, corrected to them), in the DFT code (53 atoms): 358 s on 16 vCPUs (AMD EPYC).", "rev-vdW-DF2 points that relax a cluster, with the search for lower states (first steps chosen on PET-OMat-S v1.0.0, corrected to them), in the DFT code (53 atoms): 332 s on 16 vCPUs (AMD EPYC).", "r²SCAN+rVV10 single points of a cluster lifted off its slab, with the search for lower states, in the DFT code, 2 runs (5 atoms): 1,167 to 2,651 s each on 8 vCPUs (Intel Xeon).", "PBEsol points that relax a cluster, with the search for lower states, in the DFT code (53 atoms): 162 s on 16 vCPUs (AMD EPYC).", "rev-vdW-DF2 points that relax a cluster, with the search for lower states, in the DFT code (53 atoms): 261 s on 16 vCPUs (AMD EPYC)."]}